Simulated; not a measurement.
{"material": "C2/c Ta₆S(100) on Pca2₁ ZrO₂(110)", "family": "metals on semiconductors and insulators", "design": {"substrate": "ZrO2 Pca2_1", "film": "Ta6S", "fit": 1}, "method": "One abrupt interface between two stoichiometric slabs in vacuum, at 0 K, with the film strained to the substrate. Indices are on the axes of each space group's standard setting. Each crystal was relaxed beforehand in r²SCAN+rVV10 in VASP. The learned potential PET-MAD ranked its faces and endings, and with D3 chose the arrangement, and but for magnetic metals and some other magnets set the film's thinning and inner displacements and each slab's far face, which DFT holds as they are. r²SCAN+rVV10 in our DFT code (PAW, 480 eV, dipole correction) relaxed up to 6 Å on each side of the interface, and the same atoms of each slab alone, for up to three pairs of endings. The values are those of the pair with the highest work of separation less the cost of its two cuts, which is the potential's less what the bare slabs gain in DFT. Band edges are those of the unstrained bulk crystals in HSE06, plus any spin–orbit shift from r²SCAN in VASP, lined up by the atoms' potentials in each slab's middle, and followed to the interface along any field there.", "check_against_measurements": {"summary": "The barriers were compared with published measurements on 249 pairs, whatever face was measured and with a pair's two barriers related by its measured gap, and were 0.45 eV off for electrons and 0.53 for holes (root mean square), with the largest misses on wide gaps. Their differences between two substrates under one metal beat predicting none, though for electrons only narrowly without the gaps of over 5 eV, but those between two metals on one substrate didn't: they were 0.44 eV off against 0.38, though 70% of those measured at 0.2 eV or more had the right sign. The works were compared with those of 62 pairs, mostly from liquid drops on ceramics or glass and then raised by 28% (the median by which the solid metals' calculated surface energies exceed their liquids' measured surface tensions), and were 0.76 J/m² too high on average, most of all on nitrides, SiC and diamond, and their differences were worse than predicting none (1.04 against 0.54 J/m²). The dipole is unchecked. Where two metals' barriers were calculated to differ by 0.65 eV or more, the measured difference was typically a third of that, so a ranking of metals is the calculation's, and may not hold in real contacts. The 25 electron barriers that were calculated at 0.6 eV or less, with 1.5 eV or more for holes, were 0.5 eV too low on average. About a fifth of the library was added after this comparison: most of its magnets, ordered alloys and semimetals, every crystal of over 24 atoms, and those with Pr, Nd or a noble gas. Eleven electron barriers with those metals, seven of them Cr's, were then 0.77 eV off, or 0.43 without Cr on BN, which was 2.2 eV too low. Three more were stopped unfinished.", "properties": {"electron barrier": {"bar": "missed, with an error in a change of substrate of 0.63 eV, against a bar of 0.40 and 1.31 for predicting no change", "least_change_taken_as_resolved": "0.65 eV"}, "hole barrier": {"bar": "missed, with an error in a change of substrate of 0.80 eV, against a bar of 0.40 and 1.71 for predicting no change", "least_change_taken_as_resolved": "0.8 eV"}}, "failed": {"a barrier's change between two metals on one substrate": "an error of 0.44 eV, against a bar of 0.40 and 0.38 for predicting no change", "work of separation": "an error in a change of 1.04 J/m², against a bar of 0.45 and 0.54 for predicting no change"}}, "known_limit": "Against measurements of liquid metals on crystals with a gap, this method's works of separation did worse than predicting no change. They are those of ideal, clean faces, and can be many times the measured ones, above all on diamond, SiC and nitrides.", "warnings": ["Only those faces of Ta₆S that have small cells were tried, so it may have one of lower energy.", "Nothing tests how far the two crystals would react in time, or whether this interface could be grown. Other faces, endings or oxygen contents can give very different values."], "substrate": {"formula": "ZrO2", "space_group": "Pca2_1", "lattice_lengths_A": [5.272, 5.064, 5.085], "face": "(110)", "cells_in_the_ending": 1, "outer_planes_before_relaxing": "ZrO₃, Zr at 0.4 Å, O at 0.9 Å, O at 1.3 Å", "on_the_relaxed_bare_face": "each element's outermost atom lies at a depth of 0.0 Å for O and 0.4 Å for Zr", "hse06_gap_eV": 5.5, "r2scan_rvv10_gap_without_spin_orbit_coupling_eV": 4.39, "spin_orbit_coupling_included": true, "bare_ionisation_energy_eV": 6.95, "bare_electron_affinity_eV": 1.45}, "film": {"formula": "Ta6S", "space_group": "C2/c", "lattice_lengths_A": [14.161, 5.256, 14.791], "face": "(100)", "cells_in_the_ending": 1, "outer_planes_before_relaxing": "Ta₂, Ta₂ at 0.3 Å, Ta₂S₂ at 0.9 Å, Ta₂ at 1.6 Å", "on_the_relaxed_bare_face": "each element's outermost atom lies at a depth of 0.0 Å for Ta and 0.3 Å for S", "note": "The lattice lengths are the unstrained crystal's, and the bare levels the strained film's.", "bare_work_function_eV": 3.89}, "fit": "1 cell of Ta₆S(100) on 2 of ZrO₂(110), with [010] along [001], in 74.3 Å² and 176 atoms; the film is strained by −1.1% and −3.2% in the plane and +2.1% along its normal", "values": {"electron_barrier_eV": 1.18, "hole_barrier_eV": 4.32, "work_of_separation_J_per_m2": 2.21, "shortest_distance_across_A": 2.07, "interface_dipole_eV": 1.26}, "standard_errors": {}, "definitions": {"electron_barrier_eV": "The substrate's conduction edge less the Fermi level.", "hole_barrier_eV": "The Fermi level less the substrate's valence edge.", "work_of_separation_J_per_m2": "The energy to part the interface into two relaxed slabs, with the film still strained.", "shortest_distance_across_A": "The shortest distance between an atom of the substrate and one of the film.", "interface_dipole_eV": "How far joining raises the film's levels against the substrate's, from where a common vacuum level puts them."}, "search": ["the learned potential PET-MAD, with D3's dispersion, relaxed 32 placings of 2 pairs of endings, and has a work of separation of 2.48 J/m² for this one", "ZrO₂ ends, before relaxing and in one cell of its face, in ZrO₃, Zr at 0.4 Å, O at 0.9 Å, O at 1.3 Å", "Ta₆S ends, before relaxing and in one cell of its face, in Ta₂, Ta₂ at 0.3 Å, Ta₂S₂ at 0.9 Å, Ta₂ at 1.6 Å"], "other_endings": ["in the same DFT with ZrO₂ ending in O, Zr₂O at 0.6 Å, O₂ at 0.9 Å, ZrO₃ at 2.4 Å, which ranks 0.10 J/m² behind: electron barrier 1.20 eV, hole barrier 4.30 eV, dipole +1.06 eV and work of separation 2.26 J/m², with a bare ionisation energy of 7.14 eV for ZrO₂ and Ta–O nearest across (its joined cell's furthest atom, of Zr, moved 0.65 Å)"], "bonding": "shortest distance across 2.07 Å (Ta–O, the film's atom first); contacts within 1.17 times their covalent radii and 0.7 Å of both atoms' shortest: Ta–O 10.8 per nm² at 2.07–2.43 Å, S–Zr 2.7 per nm² at 2.71–2.73 Å, Ta–Zr 1.3 per nm² at 3.20 Å", "structure": {"cell_A": [[5.085, 0.0, 0.0], [0.0, 14.62, 0.0], [0.0, 0.0, 43.2]], "symbols": "O O O Zr Zr O O Zr Zr O O O O O O Zr Zr O O Zr Zr O O O O O O Zr Zr O O Zr Zr O O O O O O Zr Zr O O Zr Zr O O O O O O Zr Zr O O Zr Zr O O O O O O Zr Zr O O Zr Zr O O O O O O Zr Zr O O Zr Zr O O O O O O Zr Zr O O Zr Zr O O O O O O Zr Zr O O Zr Zr O O O O O O Zr Zr O O Zr Zr O O O Ta Ta Ta Ta Ta Ta S S Ta Ta Ta Ta Ta Ta Ta Ta Ta Ta Ta Ta S S Ta Ta Ta Ta Ta Ta Ta Ta Ta Ta Ta Ta S S Ta Ta Ta Ta Ta Ta Ta Ta Ta Ta Ta Ta S S Ta Ta Ta Ta Ta Ta", "substrate_atoms": 120, "positions_from_the_learned_potential_A": [[1.22, 3.36, 6.7], [3.44, 0.46, 6.73], [3.85, 3.26, 6.91], [0.04, 4.95, 7.15], [5.02, 1.58, 7.18], [0.86, 6.87, 7.24], [3.31, 5.37, 8.06], [2.55, 3.38, 8.48], [2.57, 7.21, 8.5], [1.28, 1.69, 8.81], [0.77, 4.56, 8.92], [3.85, 1.62, 8.93], [1.26, 6.86, 10.3], [3.26, 3.97, 10.35], [3.81, 6.76, 10.46], [0.03, 1.26, 10.61], [5.07, 5.09, 10.76], [0.71, 3.1, 11.21], [3.25, 1.59, 11.67], [2.55, 6.93, 12.18], [2.55, 3.4, 12.3], [1.27, 5.25, 12.43], [0.71, 0.7, 12.52], [3.81, 5.11, 12.56], [1.27, 3.08, 13.97], [3.25, 0.18, 14.01], [3.81, 2.94, 14.1], [0.01, 4.8, 14.23], [0.01, 1.26, 14.35], [0.71, 6.6, 14.87], [3.25, 5.1, 15.32], [2.55, 3.13, 15.83], [2.55, 6.9, 15.96], [1.27, 1.45, 16.08], [0.71, 4.2, 16.18], [3.81, 1.31, 16.21], [1.27, 6.58, 17.63], [3.25, 3.69, 17.66], [3.81, 6.45, 17.75], [0.01, 0.99, 17.88], [0.01, 4.77, 18.01], [0.71, 2.8, 18.52], [3.24, 1.28, 18.97], [2.54, 6.65, 19.44], [2.55, 3.1, 19.53], [1.26, 4.96, 19.75], [0.73, 0.4, 19.85], [3.8, 4.87, 19.87], [1.2, 2.8, 21.26], [3.28, 7.2, 21.35], [3.8, 2.68, 21.24], [5.04, 4.49, 21.49], [5.07, 0.93, 21.64], [0.68, 6.29, 22.19], [3.36, 4.76, 22.7], [2.45, 2.87, 22.92], [2.46, 6.53, 23.09], [1.25, 1.08, 23.32], [0.85, 3.99, 23.64], [3.79, 1.3, 23.42], [1.22, 10.67, 6.7], [3.44, 7.77, 6.73], [3.85, 10.57, 6.91], [0.04, 12.26, 7.15], [5.02, 8.89, 7.18], [0.86, 14.18, 7.24], [3.31, 12.68, 8.06], [2.55, 10.69, 8.48], [2.57, 14.52, 8.5], [1.28, 9.0, 8.81], [0.77, 11.87, 8.92], [3.85, 8.93, 8.93], [1.26, 14.17, 10.3], [3.26, 11.28, 10.35], [3.81, 14.07, 10.46], [0.03, 8.57, 10.61], [5.07, 12.4, 10.76], [0.71, 10.41, 11.21], [3.25, 8.9, 11.67], [2.55, 14.24, 12.18], [2.55, 10.71, 12.3], [1.27, 12.56, 12.43], [0.71, 8.01, 12.52], [3.81, 12.42, 12.56], [1.27, 10.39, 13.97], [3.25, 7.49, 14.01], [3.81, 10.25, 14.1], [0.01, 12.11, 14.23], [0.01, 8.57, 14.35], [0.71, 13.91, 14.87], [3.25, 12.41, 15.32], [2.55, 10.44, 15.83], [2.55, 14.21, 15.96], [1.27, 8.76, 16.08], [0.71, 11.51, 16.18], [3.81, 8.62, 16.21], [1.27, 13.9, 17.63], [3.25, 11.0, 17.66], [3.81, 13.76, 17.75], [0.01, 8.3, 17.88], [0.01, 12.08, 18.01], [0.71, 10.11, 18.52], [3.25, 8.59, 18.98], [2.55, 13.92, 19.44], [2.56, 10.42, 19.56], [1.26, 12.27, 19.75], [0.71, 7.72, 19.88], [3.81, 12.15, 19.89], [1.28, 10.09, 21.25], [3.28, 14.49, 21.33], [3.82, 9.96, 21.33], [5.07, 11.8, 21.56], [0.02, 8.32, 21.69], [0.72, 13.56, 22.27], [3.23, 12.13, 22.71], [2.52, 10.2, 23.02], [2.59, 14.0, 23.24], [1.35, 8.41, 23.42], [0.53, 10.9, 23.48], [3.83, 8.53, 23.61], [0.07, 5.48, 36.5], [3.77, 12.79, 36.5], [1.17, 14.06, 36.35], [2.66, 6.75, 36.35], [1.17, 11.28, 35.8], [2.67, 3.97, 35.8], [1.44, 1.86, 36.2], [2.39, 9.17, 36.2], [0.16, 8.14, 35.32], [3.68, 0.83, 35.31], [0.05, 3.39, 34.57], [3.79, 10.7, 34.57], [1.38, 5.81, 34.01], [2.45, 13.12, 34.01], [4.99, 13.19, 33.98], [3.93, 5.88, 33.98], [1.22, 0.98, 33.68], [2.61, 8.29, 33.68], [1.18, 10.74, 32.87], [2.65, 3.43, 32.87], [4.98, 2.55, 32.29], [3.93, 9.86, 32.29], [0.2, 7.82, 32.25], [3.63, 0.51, 32.25], [0.17, 4.84, 31.65], [3.66, 12.15, 31.65], [1.18, 13.51, 31.36], [2.65, 6.2, 31.36], [2.66, 8.87, 30.44], [1.18, 1.56, 30.44], [3.65, 2.92, 30.14], [0.18, 10.2, 30.12], [3.62, 14.56, 29.58], [0.21, 7.26, 29.56], [3.93, 5.21, 29.48], [4.97, 12.51, 29.52], [2.66, 11.6, 28.91], [1.17, 4.35, 28.87], [2.63, 6.8, 28.14], [1.2, 14.08, 28.16], [3.93, 9.17, 27.77], [4.98, 1.87, 27.83], [2.42, 1.95, 27.8], [1.38, 9.24, 27.75], [3.77, 4.31, 27.19], [0.06, 11.63, 27.26], [3.64, 14.1, 26.61], [0.18, 6.84, 26.61], [2.48, 5.88, 25.73], [1.33, 13.17, 25.68], [2.7, 11.17, 26.08], [1.1, 3.77, 25.65], [2.6, 8.3, 25.39], [1.17, 0.94, 25.43], [3.71, 1.97, 25.34], [0.06, 9.63, 25.03]], "relaxed_positions_A": [[1.22, 3.36, 6.7], [3.44, 0.46, 6.73], [3.85, 3.26, 6.91], [0.04, 4.95, 7.15], [5.02, 1.58, 7.18], [0.86, 6.87, 7.24], [3.31, 5.37, 8.06], [2.55, 3.38, 8.48], [2.57, 7.21, 8.5], [1.28, 1.69, 8.81], [0.77, 4.56, 8.92], [3.85, 1.62, 8.93], [1.26, 6.86, 10.3], [3.26, 3.97, 10.35], [3.81, 6.76, 10.46], [0.03, 1.26, 10.61], [5.07, 5.09, 10.76], [0.71, 3.1, 11.21], [3.25, 1.59, 11.67], [2.55, 6.93, 12.18], [2.55, 3.4, 12.3], [1.27, 5.25, 12.43], [0.71, 0.7, 12.52], [3.81, 5.11, 12.56], [1.27, 3.08, 13.97], [3.25, 0.18, 14.01], [3.81, 2.94, 14.1], [0.01, 4.8, 14.23], [0.01, 1.26, 14.35], [0.71, 6.6, 14.87], [3.25, 5.1, 15.32], [2.55, 3.13, 15.83], [2.55, 6.9, 15.96], [1.27, 1.45, 16.08], [0.71, 4.2, 16.18], [3.81, 1.31, 16.21], [1.27, 6.58, 17.63], [3.25, 3.69, 17.66], [3.81, 6.45, 17.75], [0.01, 0.99, 17.88], [0.01, 4.77, 18.01], [0.71, 2.8, 18.52], [3.23, 1.28, 18.95], [2.54, 6.65, 19.47], [2.56, 3.11, 19.56], [1.27, 4.96, 19.73], [0.7, 0.38, 19.84], [3.81, 4.86, 19.87], [1.22, 2.79, 21.24], [3.28, 7.19, 21.34], [3.81, 2.66, 21.26], [5.06, 4.47, 21.55], [5.05, 0.92, 21.67], [0.69, 6.31, 22.16], [3.36, 4.75, 22.71], [2.45, 2.84, 22.93], [2.46, 6.54, 23.11], [1.27, 1.09, 23.3], [0.86, 4.01, 23.59], [3.8, 1.26, 23.45], [1.22, 10.67, 6.7], [3.44, 7.77, 6.73], [3.85, 10.57, 6.91], [0.04, 12.26, 7.15], [5.02, 8.89, 7.18], [0.86, 14.18, 7.24], [3.31, 12.68, 8.06], [2.55, 10.69, 8.48], [2.57, 14.52, 8.5], [1.28, 9.0, 8.81], [0.77, 11.87, 8.92], [3.85, 8.93, 8.93], [1.26, 14.17, 10.3], [3.26, 11.28, 10.35], [3.81, 14.07, 10.46], [0.03, 8.57, 10.61], [5.07, 12.4, 10.76], [0.71, 10.41, 11.21], [3.25, 8.9, 11.67], [2.55, 14.24, 12.18], [2.55, 10.71, 12.3], [1.27, 12.56, 12.43], [0.71, 8.01, 12.52], [3.81, 12.42, 12.56], [1.27, 10.39, 13.97], [3.25, 7.49, 14.01], [3.81, 10.25, 14.1], [0.01, 12.11, 14.23], [0.01, 8.57, 14.35], [0.71, 13.91, 14.87], [3.25, 12.41, 15.32], [2.55, 10.44, 15.83], [2.55, 14.21, 15.96], [1.27, 8.76, 16.08], [0.71, 11.51, 16.18], [3.81, 8.62, 16.21], [1.27, 13.9, 17.63], [3.25, 11.0, 17.66], [3.81, 13.76, 17.75], [0.01, 8.3, 17.88], [0.01, 12.08, 18.01], [0.71, 10.11, 18.52], [3.23, 8.59, 18.94], [2.55, 13.93, 19.49], [2.56, 10.42, 19.58], [1.27, 12.26, 19.73], [0.7, 7.72, 19.86], [3.82, 12.14, 19.87], [1.28, 10.08, 21.24], [3.25, 14.49, 21.34], [3.82, 9.93, 21.3], [5.06, 11.79, 21.59], [0.01, 8.32, 21.71], [0.69, 13.54, 22.29], [3.2, 12.1, 22.63], [2.53, 10.19, 23.03], [2.58, 13.96, 23.32], [1.37, 8.4, 23.4], [0.48, 10.84, 23.45], [3.83, 8.51, 23.59], [0.05, 5.47, 36.57], [3.76, 12.78, 36.57], [1.16, 14.06, 36.41], [2.65, 6.75, 36.41], [1.16, 11.27, 35.87], [2.66, 3.97, 35.87], [1.43, 1.86, 36.27], [2.38, 9.17, 36.27], [0.15, 8.13, 35.38], [3.67, 0.82, 35.38], [0.04, 3.38, 34.64], [3.78, 10.69, 34.64], [1.37, 5.81, 34.08], [2.44, 13.12, 34.07], [4.98, 13.18, 34.05], [3.92, 5.87, 34.05], [1.21, 0.98, 33.75], [2.6, 8.29, 33.75], [1.17, 10.74, 32.93], [2.64, 3.43, 32.93], [4.97, 2.55, 32.36], [3.91, 9.86, 32.35], [0.19, 7.82, 32.31], [3.62, 0.51, 32.31], [0.16, 4.84, 31.72], [3.64, 12.15, 31.72], [1.16, 13.5, 31.42], [2.64, 6.19, 31.42], [2.64, 8.87, 30.5], [1.17, 1.56, 30.51], [3.62, 2.93, 30.19], [0.17, 10.21, 30.18], [3.59, 14.54, 29.62], [0.21, 7.26, 29.61], [3.91, 5.22, 29.52], [4.97, 12.52, 29.57], [2.65, 11.61, 28.96], [1.13, 4.32, 28.9], [2.6, 6.8, 28.15], [1.2, 14.08, 28.18], [3.93, 9.19, 27.83], [4.96, 1.88, 27.9], [2.39, 1.96, 27.84], [1.38, 9.26, 27.8], [3.75, 4.32, 27.2], [0.02, 11.66, 27.27], [3.63, 14.14, 26.64], [0.18, 6.88, 26.63], [2.42, 5.9, 25.74], [1.36, 13.17, 25.64], [2.68, 11.17, 26.07], [1.04, 3.73, 25.68], [2.64, 8.33, 25.41], [1.13, 0.94, 25.43], [3.71, 2.02, 25.38], [0.1, 9.62, 25.09]], "largest_force_eV_per_A": 0.053}, "run_times": ["structure search with the learned potential PET-MAD and D3 (176 atoms): 541 s on 16 vCPUs (AMD EPYC).", "r²SCAN+rVV10 potentials and edges of a bulk crystal in our DFT code (12 atoms): 8 s on 16 vCPUs (Intel Xeon).", "HSE06 band edges of a bulk crystal in our DFT code (12 atoms): 8 s on 16 vCPUs (AMD EPYC).", "r²SCAN+rVV10 relaxation of a slab in our DFT code, 5 runs (56 to 176 atoms): 92 to 1,218 s each on 16 vCPUs (Intel Xeon).", "r²SCAN+rVV10 single point of a slab in our DFT code, 5 runs (56 to 176 atoms): 51 to 429 s each on 16 vCPUs (Intel Xeon)."]}